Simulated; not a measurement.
{"formula": "LaPt4In", "space_group": "Cmmm", "property": "plasma frequency and Fermi velocity", "method": {"name": "r²SCAN", "program": "The DFT code and BoltzTraP2 26.3.1", "known_error": "In our tests on 28 metals, its plasma frequencies missed the measured ones by 13% in the median and were mostly too high, most of all in the magnets Fe and FeSn, at 1.7 and 2.6 times the measured."}, "notes": ["BoltzTraP2 interpolated the bands from 5603 irreducible k-points. The sums over the Fermi surface are at 300 K, without spin–orbit coupling. The plasma frequency is Drude's, unscreened. All electrons are taken to have one mean free path λ, which isn't calculated. Correlations that make electrons heavier are left out."], "structure": {"cell": {"a": 5.577, "b": 9.328, "c": 4.512}, "sites": [["La", "2a", 0, 0, 0], ["Pt", "4f", 0.25, 0.25, 0.5], ["Pt", "4i", 0, 0.3256, 0], ["In", "2c", 0.5, 0, 0.5]], "relaxed_in": "r²SCAN", "starting_structure": "a guess, made by putting other elements into a known structure and scaling its cell"}, "values": {"plasma_frequency_eV": 4.3, "rms_fermi_velocity_1e5_m_per_s": 6.41, "resistivity_times_mean_free_path_1e-16_ohm_m2": 18.0, "lowest_plasma_frequency_eV": 4.12, "highest_plasma_frequency_eV": 4.6, "resistivity_times_mean_free_path_along_best_axis_1e-16_ohm_m2": 15.9, "resistivity_times_mean_free_path_along_worst_axis_1e-16_ohm_m2": 20.2}, "ground_state": {"method": "r²SCAN", "program": "dft", "energy_above_hull_meV_per_atom": 0, "magnetic_order": "none"}, "notes_on_the_results": {"notes": ["The plasma frequency is 4.60 eV along c, 4.18 along a and 4.12 along b, with a root mean square of 4.30. On their own k-mesh, these sums have 0.34 states per eV and atom at the Fermi level.", "The resistivity times λ is 15.9 × 10⁻¹⁶ Ω m² along c, 18.3 along a and 20.2 along b, with a harmonic mean of 18.0."]}, "run_times": {"this_property": ["r²SCAN single point with band energies (6 atoms, 360 k-points, bands at 117 k-points): 35 s on 4 vCPUs (Intel Xeon).", "r²SCAN single point with band energies, 12 runs (6 atoms, 360 k-points): from 8 s (bands at 320 k-points) to 26 s (bands at 1,401 k-points) on 16 vCPUs, summing to 3.0 min.", "BoltzTraP2, band interpolation and Boltzmann transport, 4 runs (6 atoms, 6 bands): from 9 s (117 irreducible k-points) to 32 s (2,031 irreducible k-points) on 4 vCPUs (AMD EPYC), summing to 61 s.", "BoltzTraP2, band interpolation and Boltzmann transport (6 atoms, 6 bands, 5,603 irreducible k-points): 1.9 min on 32 vCPUs (AMD EPYC).", "Together these used 1.9 vCPU-hours."]}}